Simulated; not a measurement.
{"formula": "Li8Bi2Po", "space_group": "Immm", "property": "band gap", "method": {"name": "HSE06, without phonons or spin–orbit coupling, but for the values that name the coupling", "program": "dft", "known_error": "In our tests on 56 compounds of Tl, Pb or Bi, HSE06 without spin–orbit coupling missed the measured gap by 0.5 eV on average, and was usually too wide."}, "notes": ["The change that spin–orbit coupling makes to the gap is from HSE06 made self-consistent with it.", "The gap with the coupling is the one to compare with measurement.", "In our tests on 16 gaps under 4 eV, HSE06 with the coupling was 0.2 eV narrower than measured on average, and it can be 1 eV narrower in an ionic crystal.", "Coordinates of k are in the reciprocal axes of the conventional cell.", "The remaining notes are on the crystal's structure and ground state.", "Nearly all the compounds of Po from which the hull is built are copies of like elements' compounds, so a missing competing phase is likelier than usual.", "The ground state's two gaps alone don't show whether spin–orbit coupling has inverted the bands."], "caution": "Some of these results are doubtful; see the notes after them.", "structure": {"cell": {"a": 4.756, "b": 6.671, "c": 14.35}, "sites": [["Li", "4g", 0, 0.2813, 0], ["Li", "4i", 0, 0, 0.1816], ["Li", "8l", 0, 0.2342, 0.3417], ["Bi", "4j", 0.5, 0, 0.3238], ["Po", "2b", 0, 0.5, 0.5]], "relaxed_in": "r²SCAN", "starting_structure": "a guess, made by putting other elements into another crystal's structure, with its cell estimated from like compounds, by learned potentials and a fit to DFT's volumes"}, "values": {"band_gap_eV": 1.12, "gap_type": "direct", "valence_top_at": "zone-boundary point k = (0, 0, 1)", "conduction_bottom_at": "zone-boundary point k = (0, 0, 1)", "least_direct_gap_eV": 1.12, "band_gap_with_spin_orbit_eV": 0.54, "gap_type_with_spin_orbit": "indirect", "least_direct_gap_with_spin_orbit_eV": 0.61}, "ground_state": {"method": "r²SCAN", "program": "dft", "energy_above_hull_meV_per_atom": 17, "band_gap_eV": 1.05, "band_gap_with_spin_orbit_eV": 0.54, "magnetic_order": "none"}, "notes_on_the_results": {"notes": ["In so narrow a gap the coupling may have inverted the bands, which this calculation doesn't check."]}, "run_times": {"this_property": ["HSE06 single point, 3 runs (11 atoms): from 10 s (36 k-points) to 31 s (72 k-points) on 16 vCPUs, summing to 56 s.", "HSE06+SOC single point (11 atoms, 48 k-points): 6.3 min on 16 vCPUs (Intel Xeon).", "Together these used 1.9 vCPU-hours."]}}